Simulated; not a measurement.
{"material": "P2₁3 PtAl(100) on Fm-3m MgO(100)", "family": "metals on semiconductors and insulators", "design": {"substrate": "MgO", "film": "PtAl", "fit": 1}, "method": "One abrupt interface between two stoichiometric slabs in vacuum, at 0 K, with the film strained to the substrate. Indices are on the axes of each space group's standard setting. Each crystal was relaxed beforehand in r²SCAN+rVV10 in VASP. The learned potential PET-MAD ranked its faces and endings, and with D3 chose the arrangement, and but for magnetic metals and some other magnets set the film's thinning and inner displacements and each slab's far face, which DFT holds as they are. r²SCAN+rVV10 in our DFT code (PAW, 480 eV, dipole correction) relaxed up to 6 Å on each side of the interface, and the same atoms of each slab alone, for up to three pairs of endings. The values are those of the pair with the highest work of separation less the cost of its two cuts, which is the potential's less what the bare slabs gain in DFT. Band edges are those of the unstrained bulk crystals in HSE06, plus any spin–orbit shift from r²SCAN in VASP, lined up by the atoms' potentials in each slab's middle, and followed to the interface along any field there.", "check_against_measurements": {"summary": "The barriers were compared with published measurements on 249 pairs, whatever face was measured and with a pair's two barriers related by its measured gap, and were 0.45 eV off for electrons and 0.53 for holes (root mean square), with the largest misses on wide gaps. Their differences between two substrates under one metal beat predicting none, though for electrons only narrowly without the gaps of over 5 eV, but those between two metals on one substrate didn't: they were 0.44 eV off against 0.38, though 70% of those measured at 0.2 eV or more had the right sign. The works were compared with those of 62 pairs, mostly from liquid drops on ceramics or glass and then raised by 28% (the median by which the solid metals' calculated surface energies exceed their liquids' measured surface tensions), and were 0.76 J/m² too high on average, most of all on nitrides, SiC and diamond, and their differences were worse than predicting none (1.04 against 0.54 J/m²). The dipole is unchecked. Where two metals' barriers were calculated to differ by 0.65 eV or more, the measured difference was typically a third of that, so a ranking of metals is the calculation's, and may not hold in real contacts. The 25 electron barriers that were calculated at 0.6 eV or less, with 1.5 eV or more for holes, were 0.5 eV too low on average. About a fifth of the library was added after this comparison: most of its magnets, ordered alloys and semimetals, every crystal of over 24 atoms, and those with Pr, Nd or a noble gas. Eleven electron barriers with those metals, seven of them Cr's, were then 0.77 eV off, or 0.43 without Cr on BN, which was 2.2 eV too low. Three more were stopped unfinished.", "properties": {"electron barrier": {"bar": "missed, with an error in a change of substrate of 0.63 eV, against a bar of 0.40 and 1.31 for predicting no change", "least_change_taken_as_resolved": "0.65 eV"}, "hole barrier": {"bar": "missed, with an error in a change of substrate of 0.80 eV, against a bar of 0.40 and 1.71 for predicting no change", "least_change_taken_as_resolved": "0.8 eV"}}, "failed": {"a barrier's change between two metals on one substrate": "an error of 0.44 eV, against a bar of 0.40 and 0.38 for predicting no change", "work of separation": "an error in a change of 1.04 J/m², against a bar of 0.45 and 0.54 for predicting no change"}}, "known_limit": "Against measurements of liquid metals on crystals with a gap, this method's works of separation did worse than predicting no change. They are those of ideal, clean faces, and can be many times the measured ones, above all on diamond, SiC and nitrides. Our DFT code often warns that a k-mesh, which is shifted off Γ, lacks the crystal's symmetry. For 107 bulk crystals with that warning, the HSE06 gaps were within 0.1 eV of VASP's. Its effect on the slabs is untested.", "warnings": ["Nothing tests how far the two crystals would react in time, or whether this interface could be grown. Other faces, endings or oxygen contents can give very different values."], "substrate": {"formula": "MgO", "space_group": "Fm-3m", "lattice_lengths_A": [4.185, 4.185, 4.185], "face": "(100)", "cells_in_the_ending": 1, "outer_planes_before_relaxing": "MgO, MgO at 2.1 Å", "on_the_relaxed_bare_face": "each element's outermost atom lies at a depth of 0.0 Å for O and 0.0 Å for Mg", "hse06_gap_eV": 6.69, "r2scan_rvv10_gap_without_spin_orbit_coupling_eV": 5.78, "spin_orbit_coupling_included": false, "bare_ionisation_energy_eV": 6.3, "bare_electron_affinity_eV": -0.39}, "film": {"formula": "PtAl", "space_group": "P2_13", "lattice_lengths_A": [4.869, 4.869, 4.869], "face": "(100)", "cells_in_the_ending": 1, "outer_planes_before_relaxing": "PtAl, PtAl at 0.9 Å, PtAl at 2.4 Å", "on_the_relaxed_bare_face": "each element's outermost atom lies at a depth of 0.0 Å for Al and 0.0 Å for Pt", "note": "The lattice lengths are the unstrained crystal's, and the bare levels the strained film's.", "bare_work_function_eV": 4.62}, "fit": "2 cells of PtAl(100) on 5 of MgO(100), with [01-1] along [01-3], in 43.8 Å² and 130 atoms; the film is strained by −3.9% and −3.9% in the plane and +4.3% along its normal", "values": {"electron_barrier_eV": 3.21, "hole_barrier_eV": 3.48, "work_of_separation_J_per_m2": 0.92, "shortest_distance_across_A": 1.89, "interface_dipole_eV": 1.8}, "standard_errors": {}, "definitions": {"electron_barrier_eV": "The substrate's conduction edge less the Fermi level.", "hole_barrier_eV": "The Fermi level less the substrate's valence edge.", "work_of_separation_J_per_m2": "The energy to part the interface into two relaxed slabs, with the film still strained.", "shortest_distance_across_A": "The shortest distance between an atom of the substrate and one of the film.", "interface_dipole_eV": "How far joining raises the film's levels against the substrate's, from where a common vacuum level puts them."}, "search": ["the learned potential PET-MAD, with D3's dispersion, relaxed 32 placings, and has a work of separation of 1.18 J/m² for this one", "MgO ends, before relaxing and in one cell of its face, in MgO, MgO at 2.1 Å", "PtAl ends, before relaxing and in one cell of its face, in PtAl, PtAl at 0.9 Å, PtAl at 2.4 Å", "PtAl is chiral, and the search may have laid it in either hand"], "other_endings": [], "bonding": "shortest distance across 1.89 Å (Al–O, the film's atom first); contacts within 1.17 times their covalent radii and 0.7 Å of both atoms' shortest: Al–O 2.3 per nm² at 1.89 Å, Pt–Mg 4.6 per nm² at 2.77–3.13 Å, Al–Mg 2.3 per nm² at 2.98 Å", "structure": {"cell_A": [[2.959, 5.918, 0.0], [-5.918, 2.959, 0.0], [0.0, 0.0, 44.8]], "symbols": "Mg O Mg O Mg O Mg O Mg O Mg O Mg O Mg O Mg O Mg O Mg O Mg O Mg O Mg O Mg O Mg O Mg O Mg O Mg O Mg O Mg O Mg O Mg O Mg O Mg O Mg O Mg O Mg O Mg O Mg O Mg O Mg O Mg O Mg O Mg O Mg O Mg O Mg O Mg O Mg O Mg O Mg O Mg O Mg O Mg O Pt Al Al Pt Pt Al Al Pt Pt Al Al Pt Pt Al Al Pt Pt Al Al Pt Pt Al Al Pt Pt Al Al Pt Pt Al Al Pt Pt Al Al Pt Pt Al Al Pt", "substrate_atoms": 90, "positions_from_the_learned_potential_A": [[-2.96, 2.96, 7.19], [-1.48, 4.44, 7.18], [-1.48, 4.44, 9.28], [-2.96, 2.96, 9.3], [-0.0, 5.92, 11.38], [-1.48, 4.44, 11.39], [-1.48, 4.44, 13.48], [-2.96, 5.92, 13.48], [-2.96, 2.96, 15.57], [-1.48, 4.44, 15.57], [-1.48, 4.44, 17.66], [-0.0, 2.96, 17.66], [-2.96, 2.96, 19.76], [-1.48, 4.44, 19.73], [-1.47, 4.44, 21.83], [-2.93, 2.98, 21.84], [-3.03, 2.92, 24.06], [-1.45, 4.44, 24.32], [-2.96, 5.92, 7.19], [-1.48, 7.4, 7.18], [-1.48, 7.4, 9.28], [-2.96, 5.92, 9.3], [-2.96, 2.96, 11.38], [-1.48, 7.4, 11.39], [-1.48, 7.4, 13.48], [-2.96, 8.88, 13.48], [-2.96, 5.92, 15.57], [-1.48, 7.4, 15.57], [-1.48, 7.4, 17.66], [-0.0, 5.92, 17.66], [-2.96, 5.92, 19.77], [-1.48, 7.4, 19.74], [-1.46, 7.39, 21.86], [-2.94, 5.9, 21.85], [-2.99, 5.96, 24.0], [-1.47, 7.39, 23.88], [2.96, 5.92, 7.19], [-4.44, 4.44, 7.18], [-4.44, 4.44, 9.28], [2.96, 5.92, 9.3], [-2.96, 5.92, 11.38], [-4.44, 4.44, 11.39], [-4.44, 4.44, 13.48], [0.0, 2.96, 13.48], [0.0, 0.0, 15.57], [-4.44, 4.44, 15.57], [-4.44, 4.44, 17.66], [-2.96, 2.96, 17.66], [-2.96, 8.88, 19.76], [-4.44, 4.44, 19.74], [-4.43, 4.44, 21.86], [2.96, 5.92, 21.8], [-2.95, 8.87, 23.88], [-4.44, 4.42, 23.88], [-0.0, 2.96, 7.19], [1.48, 4.44, 7.18], [1.48, 4.44, 9.28], [-0.0, 2.96, 9.3], [2.96, 5.92, 11.38], [1.48, 4.44, 11.39], [1.48, 4.44, 13.48], [0.0, 5.92, 13.48], [0.0, 2.96, 15.57], [1.48, 4.44, 15.57], [1.48, 4.44, 17.66], [-2.96, 5.92, 17.66], [0.0, 2.96, 19.76], [1.48, 4.43, 19.74], [1.47, 4.44, 21.86], [-0.02, 2.98, 21.84], [0.05, 2.91, 24.05], [1.47, 4.45, 23.88], [-0.0, 5.92, 7.19], [-1.48, 1.48, 7.18], [-1.48, 1.48, 9.28], [-0.0, 5.92, 9.3], [-0.0, 2.96, 11.38], [-1.48, 1.48, 11.39], [-1.48, 1.48, 13.48], [-2.96, 2.96, 13.48], [0.0, 5.92, 15.57], [-1.48, 1.48, 15.57], [-1.48, 1.48, 17.66], [2.96, 5.92, 17.66], [0.0, 5.92, 19.76], [-1.48, 1.48, 19.74], [-1.49, 1.49, 21.85], [-0.02, 5.9, 21.84], [0.07, 5.96, 24.09], [-1.47, 1.51, 23.88], [-3.8, 3.65, 37.58], [-0.97, 7.07, 37.62], [2.91, 5.86, 36.75], [-1.68, 1.87, 36.65], [0.78, 1.83, 35.05], [-3.5, 2.88, 35.15], [-2.94, 5.55, 34.13], [-2.78, 8.05, 34.14], [-3.79, 3.68, 32.58], [-0.97, 7.08, 32.59], [2.89, 5.91, 31.62], [-1.7, 1.92, 31.61], [0.8, 1.84, 30.05], [-3.49, 2.9, 30.05], [-2.9, 5.51, 29.06], [-2.77, 8.05, 29.18], [-3.67, 3.65, 27.45], [-0.97, 7.05, 27.46], [2.91, 5.9, 26.82], [-1.64, 1.84, 26.58], [0.64, 5.13, 37.58], [0.51, 2.64, 37.62], [-1.53, 4.38, 36.75], [-3.16, 6.31, 36.65], [-0.7, 6.26, 35.05], [0.94, 4.36, 35.15], [-1.46, 1.11, 34.13], [-1.3, 3.62, 34.14], [0.65, 5.16, 32.58], [0.51, 2.64, 32.59], [-1.55, 4.42, 31.6], [-3.18, 6.35, 31.62], [-0.69, 6.29, 30.06], [0.93, 4.38, 30.08], [-1.47, 1.1, 29.04], [-1.26, 3.6, 29.12], [0.57, 5.11, 27.48], [0.52, 2.59, 27.48], [-1.56, 4.45, 26.21], [-3.19, 6.39, 26.68]], "relaxed_positions_A": [[-2.96, 2.96, 7.19], [-1.48, 4.44, 7.18], [-1.48, 4.44, 9.28], [-2.96, 2.96, 9.3], [-0.0, 5.92, 11.38], [-1.48, 4.44, 11.39], [-1.48, 4.44, 13.48], [-2.96, 5.92, 13.48], [-2.96, 2.96, 15.57], [-1.48, 4.44, 15.57], [-1.48, 4.44, 17.66], [0.0, 2.96, 17.66], [-2.96, 2.96, 19.76], [-1.48, 4.44, 19.75], [-1.48, 4.44, 21.81], [-2.93, 2.98, 21.88], [-3.03, 2.93, 24.04], [-1.45, 4.43, 24.39], [-2.96, 5.92, 7.19], [-1.48, 7.4, 7.18], [-1.48, 7.4, 9.28], [-2.96, 5.92, 9.3], [-2.96, 2.96, 11.38], [-1.48, 7.4, 11.39], [-1.48, 7.4, 13.48], [-2.96, 8.88, 13.48], [-2.96, 5.92, 15.57], [-1.48, 7.4, 15.57], [-1.48, 7.4, 17.66], [0.0, 5.92, 17.66], [-2.96, 5.92, 19.76], [-1.48, 7.4, 19.76], [-1.47, 7.39, 21.87], [-2.94, 5.9, 21.87], [-2.99, 5.96, 24.02], [-1.48, 7.38, 23.91], [2.96, 5.92, 7.19], [-4.44, 4.44, 7.18], [-4.44, 4.44, 9.28], [2.96, 5.92, 9.3], [-2.96, 5.92, 11.38], [-4.44, 4.44, 11.39], [-4.44, 4.44, 13.48], [0.0, 2.96, 13.48], [0.0, 0.0, 15.57], [-4.44, 4.44, 15.57], [-4.44, 4.44, 17.66], [-2.96, 2.96, 17.66], [-2.96, 8.88, 19.76], [-4.44, 4.44, 19.76], [-4.43, 4.44, 21.87], [2.95, 5.92, 21.83], [-2.95, 8.87, 23.89], [-4.43, 4.42, 23.9], [-0.0, 2.96, 7.19], [1.48, 4.44, 7.18], [1.48, 4.44, 9.28], [-0.0, 2.96, 9.3], [2.96, 5.92, 11.38], [1.48, 4.44, 11.39], [1.48, 4.44, 13.48], [0.0, 5.92, 13.48], [0.0, 2.96, 15.57], [1.48, 4.44, 15.57], [1.48, 4.44, 17.66], [-2.96, 5.92, 17.66], [0.0, 2.96, 19.76], [1.48, 4.43, 19.76], [1.47, 4.44, 21.87], [-0.02, 2.98, 21.88], [0.06, 2.92, 24.03], [1.47, 4.46, 23.91], [-0.0, 5.92, 7.19], [-1.48, 1.48, 7.18], [-1.48, 1.48, 9.28], [-0.0, 5.92, 9.3], [-0.0, 2.96, 11.38], [-1.48, 1.48, 11.39], [-1.48, 1.48, 13.48], [-2.96, 2.96, 13.48], [0.0, 5.92, 15.57], [-1.48, 1.48, 15.57], [-1.48, 1.48, 17.66], [2.96, 5.92, 17.66], [0.0, 5.92, 19.76], [-1.48, 1.48, 19.76], [-1.49, 1.49, 21.87], [-0.02, 5.9, 21.88], [0.05, 5.95, 24.05], [-1.48, 1.51, 23.96], [-3.79, 3.61, 37.65], [-0.96, 7.03, 37.69], [2.92, 5.81, 36.81], [-1.67, 1.83, 36.72], [0.79, 1.78, 35.12], [-3.49, 2.83, 35.21], [-2.93, 5.51, 34.19], [-2.77, 8.01, 34.2], [-3.78, 3.64, 32.65], [-0.96, 7.03, 32.65], [2.89, 5.86, 31.69], [-1.7, 1.87, 31.67], [0.78, 1.81, 30.11], [-3.5, 2.87, 30.11], [-2.92, 5.5, 29.13], [-2.78, 8.02, 29.23], [-3.72, 3.63, 27.54], [-0.97, 7.03, 27.48], [2.88, 5.89, 26.87], [-1.65, 1.84, 26.63], [0.65, 5.09, 37.65], [0.52, 2.59, 37.69], [-1.52, 4.33, 36.81], [-3.15, 6.26, 36.72], [-0.69, 6.22, 35.12], [0.94, 4.31, 35.21], [-1.45, 1.07, 34.19], [-1.29, 3.57, 34.2], [0.66, 5.12, 32.65], [0.52, 2.6, 32.65], [-1.54, 4.37, 31.66], [-3.18, 6.3, 31.68], [-0.71, 6.27, 30.11], [0.92, 4.34, 30.11], [-1.48, 1.08, 29.11], [-1.28, 3.58, 29.16], [0.56, 5.1, 27.57], [0.51, 2.58, 27.54], [-1.59, 4.46, 26.28], [-3.21, 6.37, 26.74]], "largest_force_eV_per_A": 0.017}, "run_times": ["structure search with the learned potential PET-MAD and D3 (130 atoms): 191 s on 16 vCPUs (AMD EPYC).", "r²SCAN+rVV10 potentials and edges of a bulk crystal in our DFT code (2 atoms): 6 s on 16 vCPUs (Intel Xeon).", "HSE06 band edges of a bulk crystal in our DFT code (2 atoms): 4 s on 16 vCPUs (AMD EPYC).", "r²SCAN+rVV10 relaxation of a slab in our DFT code, 3 runs (40 to 130 atoms): 67 to 1,085 s each on 16 vCPUs (AMD EPYC, Intel Xeon).", "r²SCAN+rVV10 single point of a slab in our DFT code, 3 runs (40 to 130 atoms): 45 to 381 s each on 16 vCPUs (AMD EPYC, Intel Xeon)."]}